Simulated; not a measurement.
{"formula": "Tl3SeAt", "space_group": "R-3m", "property": "Bader charges", "method": {"name": "r²SCAN+rVV10, with Bader's analysis of the density", "program": "our DFT code", "known_error": "In our tests on over 100 crystals, our DFT code's and VASP's mean charges of an element differed by 0.01 e in the median, and by about 0.3 e at most, in perchlorates, where our DFT code's match a calculation with all the electrons."}, "notes": ["A Bader charge is not an oxidation state: in a salt it's usually smaller, and in an alloy it also counts how the atoms share the space.", "Our own script averages the atoms' charges, and gives any maximum of the density on a bond between two like atoms of a non-metal or metalloid to those atoms.", "The values leave out spin–orbit coupling.", "The remaining notes are on the crystal's structure and ground state.", "Nearly all the compounds of At from which the hull is built are copies of like elements' compounds, so a missing competing phase is likelier than usual.", "Spin–orbit coupling, left out unless a result names it, is strong in At. In our r²SCAN tests it raised four astatides' formation energies by 0.2 eV per At atom, lowered KAtF₄'s by as much, and narrowed the astatides' gaps by up to 0.9 eV.", "Without spin–orbit coupling, a narrow gap in r²SCAN+rVV10 of a compound of Sb, Te, Hg or Tl can be too wide as well as too narrow.", "With spin–orbit coupling a gap in r²SCAN+rVV10 is usually too narrow, so it needn't be nearer the real one than the gap without."], "structure": {"cell": {"a": 7.464, "c": 22.118}, "sites": [["Tl", "18h", 0.1597, 0.8403, 0.4283], ["Se", "6c", 0, 0, 0.323], ["At", "6c", 0, 0, 0.0991]], "relaxed_in": "r²SCAN+rVV10", "starting_structure": "a guess, made by putting other elements into another crystal's structure, with its cell estimated from like compounds, by learned potentials and a fit to DFT's volumes"}, "values": {"mean_charges_e": {"Tl": 0.46, "Se": -0.86, "At": -0.52}, "mean_basin_volumes_Å3": {"Tl": 30.7, "Se": 33.9, "At": 51.9}}, "ground_state": {"method": "r²SCAN+rVV10", "program": "our DFT code", "energy_above_hull_meV_per_atom": 37, "magnetic_order": "none"}, "notes_on_the_results": {"notes": ["The remaining notes are on the crystal's structure and ground state.", "The crystal's relaxation began in space group R-3 with 10 atoms in the primitive cell, and ended within 0.03 Å of the higher symmetry of space group R-3m."]}, "run_times": {"this_property": ["Our DFT code, r²SCAN+rVV10 single point with Bader charges (10 atoms, 100 k-points): 51 s on 4 vCPUs (Intel Xeon)."]}}